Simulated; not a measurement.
{"formula": "Na4TcN3", "space_group": "Cc", "property": "band gap", "method": {"name": "HSE06, without phonons or spin–orbit coupling, but for the values that name the coupling", "program": "dft", "known_error": "In our tests on 150 semiconductors to which it gave 1 to 4 eV, HSE06 missed the measured gap by 0.3 eV on average, and was up to about 1 eV too narrow in ionic ones."}, "notes": ["HSE06's band edges were sought on its k-mesh, at points where the ground state's bands lie at or near their edges, and where its own levels pointed to a narrower gap. So a place that symmetry doesn't fix is usually taken from those bands, and is only rough.", "Coordinates of k are in the reciprocal axes of the conventional cell."], "values": {"band_gap_eV": 2.91, "gap_type": "indirect", "valence_top_at": "zone-boundary point k = (0.5, 0.5, 0)", "conduction_bottom_at": "Γ", "least_direct_gap_eV": 3.0, "least_direct_gap_at": "near k = (0, 0.33, 0)", "band_gap_with_spin_orbit_eV": 2.9}, "structure": {"cell": {"a": 10.833, "b": 5.971, "c": 8.816, "beta": 114.5}, "sites": [["Na", "4a", 0, 0.1394, 0], ["Na", "4a", 0.0797, 0.3053, 0.6815], ["Na", "4a", 0.1931, 0.1657, 0.4056], ["Na", "4a", 0.2778, 0.3238, 0.0725], ["Tc", "4a", 0.407, 0.1518, 0.7949], ["N", "4a", 0.055, 0.4918, 0.913], ["N", "4a", 0.2449, 0.019, 0.6888], ["N", "4a", 0.4402, 0.4202, 0.7333]], "relaxed_in": "r²SCAN", "starting_structure": "a guess, made by putting other elements into another crystal's structure, and relaxing or resizing it with learned potentials"}, "ground_state": {"method": "r²SCAN", "program": "dft", "energy_above_hull_meV_per_atom": 7, "band_gap_eV": 2.06, "magnetic_order": "none"}, "notes_on_the_results": {"notes": ["The gap with spin–orbit coupling is HSE06's, less the 0.01 eV that the coupling takes from the gap in r²SCAN on this structure."]}, "run_times": {"this_property": ["HSE06 single point with band energies (16 atoms, 45 k-points, bands at 8 k-points): 44 s on 16 vCPUs (AMD EPYC).", "r²SCAN+SOC single point with band energies (16 atoms, 45 k-points, with a search for the band edges over many further k-points): 63 s on 16 vCPUs (Intel Xeon).", "Together these used 29 vCPU-minutes.", "Of these, the runs added for a study of the band edges with spin–orbit coupling (methods run: r²SCAN+SOC) used 17 vCPU-minutes.", "A calculation may also rest on runs that weren't added for it."]}}